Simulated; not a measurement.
{"property": "nucleation of a metal on a surface: a small cluster, flat against heaped", "metal": "Fe", "atoms": 3, "substrate": "monolayer WS₂", "series": ["Fe clusters on monolayer WS₂, by the number of atoms", "Clusters of 3 atoms on monolayer WS₂, by the metal", "Clusters of 3 Fe atoms, by the substrate"], "slab": "It's one free-standing layer. Its cell has 48 atoms.", "method": "Plane-wave PAW DFT, with a dipole correction, a 2×2 k-mesh and 0.03 eV of Gaussian smearing, from which the energies are extrapolated to none. r²SCAN+rVV10 (cutoff 510 eV) chose the structures. PBEsol (420 eV) and rev-vdW-DF2 (420 eV) relaxed those again wherever they give a value, with no wider search. Each of these has its own lattice constant. In the DFT code each final energy had a search for lower electronic states with collinear spins, which doesn't try every magnetic order. There is no spin–orbit, zero-point or thermal term, and no vibrations were calculated. The free atom is in each method's lowest state, which needn't be the real atom's.", "search": "The learned potentials PET-MAD-S v1.6.0 and PET-OMat-S v1.0.0 (with D3) and a third one relaxed 370 random, grown and altered starts, and any that split or came within 4.3 Å of its periodic image was dropped. r²SCAN+rVV10 at 450 eV on a 1×1 k-mesh shifted off Γ began to relax 19 of their low structures, and went on with 7, of which 5 had the full settings. A potential also chose some of the relaxations' steps, but every structure here ends on DFT's own forces (at most 0.06 eV/Å, or 0.08 in the other relaxed methods).", "definitions": "A cluster is heaped if an atom sits on top of others, or stands over 1.2 Å above one and clearly further from the slab, so an upright one counts. Any other is called flat, and can be tilted, puckered or even three-dimensional. Either may be a saddle. One under which a bond of the slab has parted counts apart, as reacted. Reactions, alloying and defects weren't searched for. But for their difference, the energies are of the lower of flat and heaped, and a positive binding is a gain.", "known_errors": "This method missed our own marks against measurements. In r²SCAN+rVV10, dimers' binding on metals had a median error of 47% (0.09 eV; always guessing the measured median gives 34%), too strong in 6 of 14, with the right sign in 10 of 11 changes over 0.1 eV. Lone atoms' binding, nearly all on metals, had a median error of 26% (0.53 eV; always guessing the measured median gives 15%), too strong in 21 of 26, with the right sign in 48 of 62 changes over 0.1 eV. Whether the flat cluster of six is the lower gave the observed wetting in 50 of 59 pairs, and wrongly said 'wets' in 9 and 'does not wet' in 0, while guessing that metals alone are wetted gets 50. No nitride, silica or passivated face was among these. A search of twice the effort from another seed, on 25 random pairs of this sort, ended over 0.1 eV lower for 8 of 129 structures and as much higher for 1 (by at most 1.2 eV, or 11% of that one's binding against free atoms). It found 6 forms that the first hadn't, and missed 3. With a denser mesh (and a metal one layer thicker) or a wider sheet, the binding per atom of 12 clusters of four against free atoms moved by at most 0.09 eV (2%). Heaped less flat moved by at most 0.11 eV (10% of its mean size), but for one case whose new search missed the lowest heap, by 2.0 eV.", "doubts": ["Some of these results are doubtful; see the notes after them."], "note": "Its flat form's atoms differ in height by 1.1 Å, so that form isn't a level layer.", "energies_eV": {"heaped less flat, for the whole cluster (positive if flat is lower)": {"r²SCAN+rVV10": 0.06, "PBEsol": 0.34, "rev-vdW-DF2": 0.02}, "binding per atom, against lone adatoms": {"r²SCAN+rVV10": 0.59, "PBEsol": 0.57, "rev-vdW-DF2": 0.61}, "binding of the last atom, against a lone adatom": {"r²SCAN+rVV10": 1.31, "PBEsol": 1.07, "rev-vdW-DF2": 1.25}, "energy per atom over the bulk metal": {"r²SCAN+rVV10": 2.65, "PBEsol": 2.51, "rev-vdW-DF2": 2.47}, "binding per atom, against free atoms": {"r²SCAN+rVV10": 2.24, "PBEsol": 3.14, "rev-vdW-DF2": 2.57}}, "agreement_on_the_sign": {"heaped less flat, for the whole cluster (positive if flat is lower)": "too close to tell, as a value is within 0.05 eV of zero", "binding per atom, against lone adatoms": "all 3 methods agree"}, "reacted_over_the_lowest_intact_in_r²SCAN+rVV10_eV": -2.9, "structures_in_r²SCAN+rVV10": {"surface_cell_ang": [[12.68, 0.0], [6.34, 10.98]], "flat": {"shape": "planar", "raised_atoms": 0, "distances_between_neighbours_ang": [2.32, 2.33, 2.67], "each_atom's_nearest_in_the_slab_ang": ["S 2.11, S 2.17, S 2.37", "S 2.11, S 2.17, S 2.38", "S 2.76, S 2.77"], "heights_over_the_clean_slab's_highest_atom_but_H_ang": [1.19, 1.2, 2.32], "largest_move_of_a_slab_atom_but_H_ang": 0.23, "bader_charge_e": 1.23, "atoms'_Hirshfeld_moments_muB": [2.4, 2.4, 3.5], "moment_of_the_cell_muB": 8.0, "highest_filled_and_lowest_empty_level_on_the_mesh_from_the_vacuum_eV": [-4.31, -3.77], "binding_within_the_cluster_lifted_off_and_frozen_eV": 4.08, "binding_of_that_frozen_cluster_to_the_slab_eV": 2.63, "distance_to_its_periodic_image_ang": 10.0, "atoms_from_its_middle_ang": ["Fe -1.11 0.90 -0.38", "Fe 0.23 -1.41 -0.37", "Fe 0.89 0.51 0.75"], "nearest_slab_atoms_ang": ["S -1.49 -0.86 -1.48", "S 0.36 2.03 -1.50", "S 1.94 -0.71 -1.51", "S -2.89 1.99 -1.52", "S 0.28 -3.50 -1.52", "W -1.29 1.06 -3.12", "W 0.28 -1.65 -3.12"]}, "heaped": {"shape": "planar", "raised_atoms": 1, "distances_between_neighbours_ang": [2.26, 2.3, 2.31], "each_atom's_nearest_in_the_slab_ang": ["S 2.14, S 2.16, S 2.24", "S 2.33, S 2.41", "S 3.57"], "heights_over_the_clean_slab's_highest_atom_but_H_ang": [1.13, 1.77, 3.3], "largest_move_of_a_slab_atom_but_H_ang": 0.13, "bader_charge_e": 0.92, "atoms'_Hirshfeld_moments_muB": [1.9, 2.9, 3.4], "moment_of_the_cell_muB": 8.0, "highest_filled_and_lowest_empty_level_on_the_mesh_from_the_vacuum_eV": [-4.08, -3.49], "binding_within_the_cluster_lifted_off_and_frozen_eV": 4.3, "binding_of_that_frozen_cluster_to_the_slab_eV": 2.35, "distance_to_its_periodic_image_ang": 10.5, "atoms_from_its_middle_ang": ["Fe 0.19 -0.94 -0.94", "Fe -0.56 1.15 -0.30", "Fe 0.38 -0.22 1.23"], "nearest_slab_atoms_ang": ["S -1.49 -0.14 -2.00", "S 1.88 -0.11 -2.00", "S 0.20 -2.92 -1.99", "S 0.21 2.60 -2.05", "W 0.21 -1.04 -3.59", "S -2.97 2.61 -2.07"]}, "reacted": {"shape": "planar", "distances_between_neighbours_ang": [2.27, 2.27, 2.84], "each_atom's_nearest_in_the_slab_ang": ["S 2.35, W 2.48, S 2.66, S 2.66", "S 2.21, S 2.25, S 2.36", "S 2.21, S 2.25, S 2.36"], "heights_over_the_clean_slab's_highest_atom_but_H_ang": [0.31, 1.28, 1.28], "slab_bonds_parted": {"S–W": 3}, "largest_move_of_a_slab_atom_but_H_ang": 2.62, "bader_charge_e": 1.72, "atoms'_Hirshfeld_moments_muB": [2.6, 2.9, 2.9], "moment_of_the_cell_muB": 8.0, "highest_filled_and_lowest_empty_level_on_the_mesh_from_the_vacuum_eV": [-4.86, -4.35], "distance_to_its_periodic_image_ang": 9.8, "atoms_from_its_middle_ang": ["Fe 0.85 -0.49 -0.65", "Fe 0.28 1.48 0.33", "Fe -1.14 -0.99 0.32"], "nearest_slab_atoms_ang": ["S 0.46 -0.27 1.66", "S -1.22 2.53 -0.97", "S -2.80 -0.21 -0.97", "S -1.20 -2.96 -0.97", "S 1.96 2.52 -0.97", "W 2.00 -1.15 -2.75", "S 3.46 -0.22 -1.07", "S 1.92 -2.89 -1.07", "W 0.39 1.54 -2.54", "W -1.14 -1.11 -2.54"]}}, "lone_adatom": {"binding_against_the_free_atom_eV": {"r²SCAN+rVV10": 1.65, "PBEsol": 2.57, "rev-vdW-DF2": 1.95}, "in_r²SCAN+rVV10": {"each_atom's_nearest_in_the_slab_ang": ["S 2.14, S 2.14, S 2.14"], "heights_over_the_clean_slab's_highest_atom_but_H_ang": [1.01], "largest_move_of_a_slab_atom_but_H_ang": 0.14, "bader_charge_e": 0.66, "atoms'_Hirshfeld_moments_muB": [2.3], "moment_of_the_cell_muB": 2.0, "highest_filled_and_lowest_empty_level_on_the_mesh_from_the_vacuum_eV": [-4.63, -3.61]}}, "free_atom's_unpaired_electrons": {"r²SCAN+rVV10": 4.0, "PBEsol": 4.0, "rev-vdW-DF2": 4.0, "HSE06+D3(BJ)": 4.0}, "bulk_metal_cohesive_energy_eV": {"r²SCAN+rVV10": 4.88, "PBEsol": 5.66, "rev-vdW-DF2": 5.03}, "clean_slab_in_r²SCAN+rVV10": {"band_edges_from_the_vacuum_on_a_3x3_mesh_through_Gamma_eV": [-5.95, -3.98]}, "other_runs": "Those of the lone adatom, the clean slab and the other references are in this pair's record of two atoms, and each smaller cluster's in its own.", "notes_on_the_results": {"doubts": ["With 2 and 3 Fe a reacted structure lies lower in r²SCAN+rVV10, so the intact ones that the energies use are only metastable."]}, "run_times": ["relaxations with a learned potential, and not DFT, 4 runs (51 atoms): 1 to 6 s each on one shared H100.", "search for a cluster's structures on the learned potential PET-MAD-S v1.6.0 (51 atoms): 347 s on 8 vCPUs (AMD EPYC).", "search for a cluster's structures on the learned potential PET-OMat-S v1.0.0 (51 atoms): 306 s on 8 vCPUs (AMD EPYC).", "r²SCAN+rVV10 points of a first look at a cluster, in the DFT code, 8 runs (51 atoms): 88 to 263 s each on 8 vCPUs (AMD EPYC, AMD EPYC 9755, Intel Xeon).", "r²SCAN+rVV10 points of a first look at a cluster (first steps chosen on PET-MAD-S v1.6.0, corrected to them), in the DFT code, 8 runs (51 atoms): 75 to 355 s each on 8 vCPUs (AMD EPYC, AMD EPYC 9755, Intel Xeon).", "r²SCAN+rVV10 points of a first look at a cluster (first steps chosen on PET-OMat-S v1.0.0, corrected to them), in the DFT code, 3 runs (51 atoms): 120 to 249 s each on 8 vCPUs (AMD EPYC).", "r²SCAN+rVV10 points that relax a cluster (first steps chosen on PET-OMat-S v1.0.0, corrected to them), in the DFT code, 2 runs (51 atoms): 308 to 689 s each on 8 vCPUs (AMD EPYC).", "r²SCAN+rVV10 points that relax a cluster, in the DFT code, 2 runs (51 atoms): 181 to 562 s each on 8 vCPUs (AMD EPYC, Intel Xeon).", "r²SCAN+rVV10 points that relax a cluster (first steps chosen on PET-MAD-S v1.6.0, corrected to them), in the DFT code, 3 runs (51 atoms): 137 to 267 s each on 8 vCPUs (AMD EPYC).", "r²SCAN+rVV10 points that relax a cluster, with the search for lower states (first steps chosen on PET-OMat-S v1.0.0, corrected to them), in the DFT code, 2 runs (51 atoms): 930 to 2,361 s each on 16 vCPUs (AMD EPYC, Intel Xeon).", "r²SCAN+rVV10 points that relax a cluster, with the search for lower states, in the DFT code (51 atoms): 2,348 s on 16 vCPUs (Intel Xeon).", "r²SCAN+rVV10 points that relax a cluster, with the search for lower states (first steps chosen on PET-MAD-S v1.6.0, corrected to them), in the DFT code, 2 runs (51 atoms): 560 to 747 s each on 16 vCPUs (AMD EPYC).", "PBEsol points that relax a cluster, with the search for lower states (first steps chosen on PET-OMat-S v1.0.0, corrected to them), in the DFT code (51 atoms): 721 s on 16 vCPUs (Intel Xeon).", "rev-vdW-DF2 points that relax a cluster, with the search for lower states (first steps chosen on PET-OMat-S v1.0.0, corrected to them), in the DFT code (51 atoms): 539 s on 16 vCPUs (AMD EPYC).", "r²SCAN+rVV10 single points of a cluster lifted off its slab, with the search for lower states, in the DFT code, 2 runs (3 atoms): 581 to 992 s each on 8 vCPUs (Intel Xeon).", "PBEsol points that relax a cluster, with the search for lower states, in the DFT code (51 atoms): 279 s on 16 vCPUs (AMD EPYC).", "rev-vdW-DF2 points that relax a cluster, with the search for lower states, in the DFT code (51 atoms): 435 s on 16 vCPUs (Intel Xeon)."]}